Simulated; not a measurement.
{"series": "The size of Fe on a site of Si in crystals with a gap, at the charge 0", "what_changes": "the host", "about": "These values are gathered from the members' own records, and the series may have further members that aren't given here. A pair of members is compared in the methods that have both. The methods disagree on it if two put it in opposite orders, each by more than any stated margin, and it's otherwise too close to tell if one is within that margin. Signs are counted likewise. A percentage is null where the mean size is within the margin. Agreement between methods doesn't show that they're right.", "quantities": [{"quantity": "the relaxation volume, in Å³", "methods_and_checks": ["Plane-wave PAW DFT, from supercells' stresses, with each method on its own lattice. Against measurements, and as a share of their mean size, HSE06 missed the volumes of 12 dopants in Si, Ge, GaAs and diamond by 20% on average, the pressure shifts of 16 levels in Si, Ge, GaAs and InP by 19%, and the traceless dipoles of 6 defects in Si and diamond by 26%, with every clear sign right. Most of those levels' shifts are largely the band's own. No other host was checked, and so no oxide or nitride."], "members": [{"member": "3C-SiC", "HSE06": 3.3, "DD-r²SCAN": 3.3, "r²SCAN": 2.7}, {"member": "4H-SiC", "HSE06": 3.3, "DD-r²SCAN": 3.4, "r²SCAN": 2.8}, {"member": "SiGe ordered as zinc blende", "HSE06": 3.4, "DD-r²SCAN": 2.6, "r²SCAN": 1.9}, {"member": "orthorhombic Si2N2O", "HSE06": 4.9, "DD-r²SCAN": 8.6, "r²SCAN": 4.9}, {"member": "silicon", "HSE06": 2.3, "DD-r²SCAN": 1.4, "r²SCAN": 0.7}, {"member": "α-quartz", "note": "This volume may depend on the supercell."}, {"member": "β-Si3N4", "DD-r²SCAN": 7.8, "r²SCAN": 5.1}]}]}